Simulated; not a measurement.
{"formula": "Fr3Y(AsO4)2", "space_group": "P-3m1", "property": "effective masses", "method": {"name": "r²SCAN without spin–orbit coupling or phonons, as the bare bands' conductivity masses, averaged over each edge's carriers at 300 K", "program": "The DFT code and BoltzTraP2 26.3.1"}, "notes": ["A carrier's mass is the harmonic mean over directions.", "The distance to the next band is the least at one k-point, among the states within 0.1 eV of the edge.", "The remaining notes are on the crystal's structure and ground state.", "Nearly all the compounds of Fr from which the hull is built are copies of like elements' compounds, so a missing competing phase is likelier than usual.", "The gap in r²SCAN is typically 20 to 30% too narrow, by our tests."], "caution": "Some of these results are doubtful; see the notes after them.", "structure": {"cell": {"a": 6.013, "c": 8.822}, "sites": [["Fr", "1a", 0, 0, 0], ["Fr", "2d", "1/3", "2/3", 0.2354], ["Y", "1b", 0, 0, 0.5], ["As", "2d", "1/3", "2/3", 0.7072], ["O", "2d", "1/3", "2/3", 0.8967], ["O", "6i", 0.179, 0.821, 0.6442]], "relaxed_in": "r²SCAN", "starting_structure": "a guess, made by putting other elements into another crystal's structure, with its cell estimated from like compounds, by learned potentials and a fit to DFT's volumes"}, "values": {"electron_mass_mₑ": 0.38, "electron_masses_by_direction_mₑ": {"in the ab plane": 0.37, "along c": 0.4}, "electron_density_of_states_mass_mₑ": 0.37, "effective_density_of_conduction_states_at_300_K_per_cm3": 5.7e+18, "conduction_bottom_at": "Γ", "distance_to_the_next_conduction_band_eV": 1.35, "hole_mass_mₑ": 6.4, "hole_masses_by_direction_mₑ": {"in the ab plane": 8.8, "along c": 4.1}, "hole_density_of_states_mass_mₑ": 12, "effective_density_of_valence_states_at_300_K_per_cm3": 1e+21, "valence_top_at": "A", "distance_to_the_next_valence_band_eV": 0.0}, "ground_state": {"method": "r²SCAN", "program": "dft", "energy_above_hull_meV_per_atom": 0, "magnetic_order": "none"}, "notes_on_the_results": {"notes": ["Two bands meet at the valence top, to within 5 meV."], "on_the_method": {"known_error": "We have no test on bands as narrow as its holes', whose masses depend strongly on the functional, and whose real carriers often hop as small polarons, while in our tests the electrons' masses of 12 semiconductors were 8% off HSE06's."}}, "run_times": {"this_property": ["r²SCAN single point with band energies, 2 runs (14 atoms, 36 k-points): 17 s (bands at 31 k-points) and 32 s (bands at 51 k-points) on 4 vCPUs (Intel Xeon).", "r²SCAN single point with band energies, 3 runs (14 atoms, 36 k-points): from 32 s (bands at 320 k-points) to 43 s (bands at 179 k-points) on 16 vCPUs (Intel Xeon), summing to 1.8 min.", "BoltzTraP2, band interpolation and Boltzmann transport (14 atoms, 6 bands, 225 irreducible k-points): 4 s on 4 vCPUs (AMD EPYC).", "Together these used 32 vCPU-minutes."]}}